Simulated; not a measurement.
{"series": "The slip by 1/2[1 -1 1] on (1 1 0) in C11b WSi2, by normal strain", "what_changes": "the normal strain", "about": "These values are gathered from the members' own records, and the series may have further members that aren't given here. A pair of members is compared in the methods that have both. The methods disagree on it if two put it in opposite orders, each by more than any stated margin, and it's otherwise too close to tell if one is within that margin. Signs are counted likewise. A percentage is null where the mean size is within the margin. Agreement between methods doesn't show that they're right.", "quantities": [{"quantity": "the highest energy on the straight path, in mJ/m²", "methods_and_checks": [{"for": ["−3% of normal strain", "+3% of normal strain"], "about": "r²SCAN relaxed a member in the DFT code, with plane waves and PAW, and any other functional is a single point on that structure, scaled to its own volume but for HSE06 and TASK. The strain lies along the normal, with the plane's lattice held. Every functional's energy is at r²SCAN's constant normal stress, and counts the work done against that, which is most of the strain's effect, so their agreement on it says little. The energy of slip hasn't been checked against measurements. The effect of strain or of carriers hasn't been checked against measurements."}, {"for": ["none"], "about": "r²SCAN relaxed a member in the DFT code, with plane waves and PAW, and any other functional is a single point on that structure, scaled to its own volume but for HSE06 and TASK. The energy of slip hasn't been checked against measurements."}], "members": [{"member": "−3% of normal strain", "r2SCAN": 2871.0, "PBEsol": 2664.0, "RPBE": 2486.0, "LDA": 2707.0}, {"member": "none", "r2SCAN": 2585.0, "PBEsol": 2388.0, "RPBE": 2203.0, "LDA": 2430.0}, {"member": "+3% of normal strain", "r2SCAN": 2031.0, "PBEsol": 1986.0, "RPBE": 1660.0, "LDA": 2011.0}], "agreement": {"margin": 5.0, "all methods": {"on_each_member's_sign": {"agree": 3, "disagree": 0}, "on_each_pair's_order": {"agree": 3, "disagree": 0}}, "PBEsol against r2SCAN": {"on_each_member's_sign": {"agree": 3, "disagree": 0}, "on_each_pair's_order": {"agree": 3, "disagree": 0}, "mean_difference": -150.0, "mean_absolute_difference_as_percent_of_the_mean_size": 6.0, "mean_absolute_difference_in_changes_between_members_as_percent_of_their_mean_size": 19.3}, "RPBE against r2SCAN": {"on_each_member's_sign": {"agree": 3, "disagree": 0}, "on_each_pair's_order": {"agree": 3, "disagree": 0}, "mean_difference": -379.0, "mean_absolute_difference_as_percent_of_the_mean_size": 15.2, "mean_absolute_difference_in_changes_between_members_as_percent_of_their_mean_size": 1.7}, "LDA against r2SCAN": {"on_each_member's_sign": {"agree": 3, "disagree": 0}, "on_each_pair's_order": {"agree": 3, "disagree": 0}, "mean_difference": -113.0, "mean_absolute_difference_as_percent_of_the_mean_size": 4.5, "mean_absolute_difference_in_changes_between_members_as_percent_of_their_mean_size": 17.1}}}, {"quantity": "the highest energy on the path that relaxes sideways, in mJ/m²", "methods_and_checks": [{"for": ["−3% of normal strain", "+3% of normal strain"], "about": "r²SCAN relaxed a member in the DFT code, with plane waves and PAW, and any other functional is a single point on that structure, scaled to its own volume but for HSE06 and TASK. The strain lies along the normal, with the plane's lattice held. Every functional's energy is at r²SCAN's constant normal stress, and counts the work done against that, which is most of the strain's effect, so their agreement on it says little. The energy of slip hasn't been checked against measurements. The effect of strain or of carriers hasn't been checked against measurements."}, {"for": ["none"], "about": "r²SCAN relaxed a member in the DFT code, with plane waves and PAW, and any other functional is a single point on that structure, scaled to its own volume but for HSE06 and TASK. The energy of slip hasn't been checked against measurements."}], "members": [{"member": "−3% of normal strain", "r2SCAN": 2395.0, "PBEsol": 2205.0, "RPBE": 2080.0, "LDA": 2261.0}, {"member": "none", "r2SCAN": 2242.0, "PBEsol": 2042.0, "RPBE": 1907.0, "LDA": 2093.0}, {"member": "+3% of normal strain", "r2SCAN": 1855.0, "PBEsol": 1770.0, "RPBE": 1501.0, "LDA": 1801.0}], "agreement": {"margin": 5.0, "all methods": {"on_each_member's_sign": {"agree": 3, "disagree": 0}, "on_each_pair's_order": {"agree": 3, "disagree": 0}}, "PBEsol against r2SCAN": {"on_each_member's_sign": {"agree": 3, "disagree": 0}, "on_each_pair's_order": {"agree": 3, "disagree": 0}, "mean_difference": -158.0, "mean_absolute_difference_as_percent_of_the_mean_size": 7.3, "mean_absolute_difference_in_changes_between_members_as_percent_of_their_mean_size": 21.3}, "RPBE against r2SCAN": {"on_each_member's_sign": {"agree": 3, "disagree": 0}, "on_each_pair's_order": {"agree": 3, "disagree": 0}, "mean_difference": -335.0, "mean_absolute_difference_as_percent_of_the_mean_size": 15.5, "mean_absolute_difference_in_changes_between_members_as_percent_of_their_mean_size": 7.2}, "LDA against r2SCAN": {"on_each_member's_sign": {"agree": 3, "disagree": 0}, "on_each_pair's_order": {"agree": 3, "disagree": 0}, "mean_difference": -112.0, "mean_absolute_difference_as_percent_of_the_mean_size": 5.2, "mean_absolute_difference_in_changes_between_members_as_percent_of_their_mean_size": 17.6}}}]}